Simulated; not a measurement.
{"material": "Fm-3m VN(100) on P6₃/mmc BN(0001)", "family": "metals on semiconductors and insulators", "design": {"substrate": "BN", "film": "VN", "fit": 1}, "method": "One abrupt interface between two stoichiometric slabs in vacuum, at 0 K, with the film strained to the substrate. Indices are on the axes of each space group's standard setting. Each crystal was relaxed beforehand in r²SCAN+rVV10 in VASP. The learned potential PET-MAD ranked its faces and endings, and with D3 chose the arrangement, and but for magnetic metals and some other magnets set the film's thinning and inner displacements and each slab's far face, which DFT holds as they are. r²SCAN+rVV10 in our DFT code (PAW, 480 eV, dipole correction) relaxed up to 6 Å on each side of the interface, and the same atoms of each slab alone, for up to three pairs of endings. The values are those of the pair with the highest work of separation less the cost of its two cuts, which is the potential's less what the bare slabs gain in DFT. Band edges are those of the unstrained bulk crystals in HSE06, plus any spin–orbit shift from r²SCAN in VASP, lined up by the atoms' potentials in each slab's middle, and followed to the interface along any field there.", "check_against_measurements": {"summary": "The barriers were compared with published measurements on 249 pairs, whatever face was measured and with a pair's two barriers related by its measured gap, and were 0.45 eV off for electrons and 0.53 for holes (root mean square), with the largest misses on wide gaps. Their differences between two substrates under one metal beat predicting none, though for electrons only narrowly without the gaps of over 5 eV, but those between two metals on one substrate didn't: they were 0.44 eV off against 0.38, though 70% of those measured at 0.2 eV or more had the right sign. The works were compared with those of 62 pairs, mostly from liquid drops on ceramics or glass and then raised by 28% (the median by which the solid metals' calculated surface energies exceed their liquids' measured surface tensions), and were 0.76 J/m² too high on average, most of all on nitrides, SiC and diamond, and their differences were worse than predicting none (1.04 against 0.54 J/m²). The dipole is unchecked. Where two metals' barriers were calculated to differ by 0.65 eV or more, the measured difference was typically a third of that, so a ranking of metals is the calculation's, and may not hold in real contacts. The 25 electron barriers that were calculated at 0.6 eV or less, with 1.5 eV or more for holes, were 0.5 eV too low on average. About a fifth of the library was added after this comparison: most of its magnets, ordered alloys and semimetals, every crystal of over 24 atoms, and those with Pr, Nd or a noble gas. Eleven electron barriers with those metals, seven of them Cr's, were then 0.77 eV off, or 0.43 without Cr on BN, which was 2.2 eV too low. Three more were stopped unfinished.", "properties": {"electron barrier": {"bar": "missed, with an error in a change of substrate of 0.63 eV, against a bar of 0.40 and 1.31 for predicting no change", "least_change_taken_as_resolved": "0.65 eV"}, "hole barrier": {"bar": "missed, with an error in a change of substrate of 0.80 eV, against a bar of 0.40 and 1.71 for predicting no change", "least_change_taken_as_resolved": "0.8 eV"}}, "failed": {"a barrier's change between two metals on one substrate": "an error of 0.44 eV, against a bar of 0.40 and 0.38 for predicting no change", "work of separation": "an error in a change of 1.04 J/m², against a bar of 0.45 and 0.54 for predicting no change"}}, "known_limit": "Against measurements of liquid metals on crystals with a gap, this method's works of separation did worse than predicting no change. They are those of ideal, clean faces, and can be many times the measured ones, above all on diamond, SiC and nitrides.", "warnings": ["VN is taken to have no magnetic order, and so has no spin here, whether or not r²SCAN would give it a moment.", "Nothing tests how far the two crystals would react in time, or whether this interface could be grown. Other faces, endings or oxygen contents can give very different values."], "substrate": {"formula": "BN", "space_group": "P6_3/mmc", "lattice_lengths_A": [2.502, 2.502, 6.471], "face": "(0001)", "cells_in_the_ending": 1, "outer_planes_before_relaxing": "BN, BN at 3.2 Å", "on_the_relaxed_bare_face": "each element's outermost atom lies at a depth of 0.0 Å for B and 0.0 Å for N", "hse06_gap_eV": 5.52, "r2scan_rvv10_gap_without_spin_orbit_coupling_eV": 4.72, "spin_orbit_coupling_included": false, "bare_ionisation_energy_eV": 6.58, "bare_electron_affinity_eV": 1.07}, "film": {"formula": "VN", "space_group": "Fm-3m", "lattice_lengths_A": [4.099, 4.099, 4.099], "face": "(100)", "cells_in_the_ending": 1, "outer_planes_before_relaxing": "VN, VN at 2.0 Å", "on_the_relaxed_bare_face": "each element's outermost atom lies at a depth of 0.0 Å for N and 0.3 Å for V", "note": "The lattice lengths are the unstrained crystal's, and the bare levels the strained film's.", "bare_work_function_eV": 3.68}, "fit": "9 cells of VN(100) on 14 of BN(0001), with [011] along [01-10], in 75.9 Å² and 276 atoms; the film is strained by +4.5% and −3.9% in the plane and +0.2% along its normal", "values": {"electron_barrier_eV": 2.2, "hole_barrier_eV": 3.32, "work_of_separation_J_per_m2": 0.46, "shortest_distance_across_A": 3.07, "interface_dipole_eV": 0.42}, "standard_errors": {}, "definitions": {"electron_barrier_eV": "The substrate's conduction edge less the Fermi level.", "hole_barrier_eV": "The Fermi level less the substrate's valence edge.", "work_of_separation_J_per_m2": "The energy to part the interface into two relaxed slabs, with the film still strained.", "shortest_distance_across_A": "The shortest distance between an atom of the substrate and one of the film.", "interface_dipole_eV": "How far joining raises the film's levels against the substrate's, from where a common vacuum level puts them."}, "search": ["the learned potential PET-MAD, with D3's dispersion, relaxed 32 placings, and has a work of separation of 0.43 J/m² for this one", "BN ends, before relaxing and in one cell of its face, in BN, BN at 3.2 Å", "VN ends, before relaxing and in one cell of its face, in VN, VN at 2.0 Å"], "other_endings": [], "bonding": "shortest distance across 3.07 Å (N–B, the film's atom first); contacts within 1.17 times their covalent radii and 0.7 Å of both atoms' shortest: none", "structure": {"cell_A": [[-7.507, -4.334, 0.0], [2.502, -8.668, 0.0], [0.0, 0.0, 44.8]], "symbols": "B N B N B N B N B N B N B N B N B N B N B N B N B N B N B N B N B N B N B N B N B N B N B N B N B N B N B N B N B N B N B N B N B N B N B N B N B N B N B N B N B N B N B N B N B N B N B N B N B N B N B N B N B N B N B N B N B N B N B N B N B N B N B N B N B N B N B N B N B N B N B N B N B N B N B N B N B N B N B N B N B N B N B N B N V N V N V N V N V N V N V N V N V N V N V N V N V N V N V N V N V N V N V N V N V N V N V N V N V N V N V N V N V N V N V N V N V N V N V N V N V N V N V N V N V N V N V N V N V N V N V N V N V N V N V N V N V N V N", "substrate_atoms": 168, "positions_from_the_learned_potential_A": [[-3.74, -9.39, 7.29], [-2.49, -10.11, 7.29], [-2.51, -10.12, 10.61], [-3.76, -9.4, 10.61], [-3.75, -9.39, 13.98], [-2.5, -10.11, 13.98], [-2.5, -10.11, 17.22], [-3.75, -9.39, 17.22], [-3.75, -9.4, 20.58], [-2.5, -10.12, 20.58], [-2.5, -10.15, 23.85], [-3.75, -9.42, 23.86], [-4.99, -7.22, 7.29], [-3.74, -7.95, 7.29], [-3.76, -7.96, 10.61], [-5.01, -7.23, 10.61], [-5.0, -7.22, 13.98], [-3.75, -7.95, 13.98], [-3.75, -7.95, 17.22], [-5.0, -7.22, 17.22], [-5.0, -7.23, 20.58], [-3.75, -7.96, 20.58], [-3.75, -7.98, 23.87], [-5.01, -7.26, 23.87], [-6.24, -5.06, 7.29], [-4.99, -5.78, 7.29], [-5.01, -5.79, 10.61], [-6.27, -5.07, 10.61], [-6.26, -5.06, 13.98], [-5.0, -5.78, 13.98], [-5.0, -5.78, 17.22], [-6.26, -5.06, 17.22], [-6.25, -5.07, 20.58], [-5.0, -5.79, 20.58], [-5.0, -5.81, 23.86], [-6.25, -5.09, 23.86], [-2.49, -7.22, 7.29], [-1.23, -7.95, 7.29], [-1.26, -7.96, 10.61], [-2.51, -7.23, 10.61], [-2.5, -7.22, 13.98], [-1.25, -7.95, 13.98], [-1.25, -7.95, 17.22], [-2.5, -7.22, 17.22], [-2.5, -7.24, 20.58], [-1.25, -7.96, 20.57], [-1.25, -7.97, 23.83], [-2.5, -7.25, 23.85], [-3.74, -5.06, 7.29], [-2.49, -5.78, 7.29], [-2.51, -5.79, 10.61], [-3.76, -5.07, 10.61], [-3.75, -5.06, 13.98], [-2.5, -5.78, 13.98], [-2.5, -5.78, 17.22], [-3.75, -5.06, 17.22], [-3.75, -5.07, 20.58], [-2.5, -5.79, 20.58], [-2.5, -5.8, 23.83], [-3.75, -5.09, 23.85], [-4.99, -2.89, 7.29], [-3.74, -3.61, 7.29], [-3.76, -3.62, 10.61], [-5.01, -2.9, 10.61], [-5.0, -2.89, 13.98], [-3.75, -3.61, 13.98], [-3.75, -3.61, 17.22], [-5.0, -2.89, 17.22], [-5.0, -2.9, 20.57], [-3.75, -3.62, 20.58], [-3.75, -3.64, 23.84], [-5.0, -2.92, 23.85], [0.02, -7.22, 7.29], [1.27, -7.95, 7.29], [1.24, -7.96, 10.61], [-0.01, -7.23, 10.61], [-0.0, -7.22, 13.98], [1.25, -7.95, 13.98], [1.25, -7.95, 17.22], [-0.0, -7.22, 17.22], [0.01, -7.24, 20.57], [1.26, -7.95, 20.57], [1.25, -7.98, 23.8], [0.0, -7.26, 23.79], [-1.23, -5.06, 7.29], [0.02, -5.78, 7.29], [-0.01, -5.79, 10.61], [-1.26, -5.07, 10.61], [-1.25, -5.06, 13.98], [-0.0, -5.78, 13.98], [-0.0, -5.78, 17.22], [-1.25, -5.06, 17.22], [-1.25, -5.07, 20.57], [0.01, -5.79, 20.57], [0.0, -5.81, 23.81], [-1.24, -5.09, 23.81], [-2.49, -2.89, 7.29], [-1.23, -3.61, 7.29], [-1.26, -3.62, 10.61], [-2.51, -2.9, 10.61], [-2.5, -2.89, 13.98], [-1.25, -3.61, 13.98], [-1.25, -3.61, 17.22], [-2.5, -2.89, 17.22], [-2.49, -2.9, 20.57], [-1.24, -3.63, 20.57], [-1.24, -3.64, 23.8], [-2.5, -2.92, 23.81], [-1.23, -9.39, 7.29], [-2.49, -1.44, 7.29], [-2.51, -1.45, 10.61], [-1.26, -9.4, 10.61], [-1.25, -9.39, 13.98], [-0.0, -10.11, 13.98], [-0.0, -10.11, 17.22], [-1.25, -9.39, 17.22], [-1.24, -9.4, 20.57], [-2.49, -1.46, 20.57], [-2.5, -1.48, 23.8], [-1.25, -9.42, 23.84], [1.27, -5.06, 7.29], [-4.99, -10.11, 7.29], [-5.01, -10.12, 10.61], [1.24, -5.07, 10.61], [1.25, -5.06, 13.98], [-5.0, -10.11, 13.98], [-5.0, -10.11, 17.22], [1.25, -5.06, 17.22], [1.26, -5.07, 20.57], [-5.0, -10.12, 20.58], [-5.0, -10.14, 23.84], [1.25, -5.09, 23.81], [0.02, -2.89, 7.29], [-6.24, -7.95, 7.29], [-6.27, -7.96, 10.61], [-0.01, -2.9, 10.61], [-0.0, -2.89, 13.98], [-6.26, -7.95, 13.98], [-6.26, -7.95, 17.22], [-0.0, -2.89, 17.22], [0.01, -2.9, 20.57], [-6.25, -7.96, 20.57], [-6.26, -7.98, 23.83], [0.0, -2.92, 23.79], [-1.23, -0.72, 7.29], [0.02, -1.44, 7.29], [-0.01, -1.45, 10.61], [-1.26, -0.73, 10.61], [-1.25, -0.72, 13.98], [-0.0, -1.44, 13.98], [-0.0, -1.44, 17.22], [-1.25, -0.72, 17.22], [-1.24, -0.73, 20.57], [0.01, -1.46, 20.57], [0.0, -1.48, 23.8], [-1.25, -0.76, 23.77], [-4.99, -11.56, 7.29], [-6.24, -3.61, 7.29], [-6.27, -3.62, 10.61], [-5.01, -11.57, 10.61], [-5.0, -11.56, 13.98], [-3.75, -12.28, 13.98], [-3.75, -12.28, 17.22], [-5.0, -11.56, 17.22], [-5.0, -11.57, 20.57], [-6.25, -3.62, 20.58], [-6.25, -3.64, 23.85], [-5.0, -11.59, 23.83], [-0.9, -6.82, 37.26], [-0.4, -4.91, 37.51], [1.52, -7.38, 35.46], [-0.62, -6.89, 35.35], [-0.76, -6.85, 33.33], [1.33, -7.34, 33.33], [1.57, -7.4, 31.39], [-0.5, -6.92, 31.28], [-0.66, -6.87, 29.15], [1.49, -7.37, 29.27], [1.73, -7.39, 27.35], [-0.51, -6.91, 27.16], [-2.56, -4.41, 37.26], [-2.07, -2.5, 37.51], [-0.15, -4.98, 35.46], [-2.28, -4.48, 35.35], [-2.43, -4.45, 33.33], [-0.34, -4.93, 33.33], [0.06, -5.03, 31.43], [-2.17, -4.52, 31.28], [-2.12, -4.54, 29.16], [-0.06, -5.0, 29.28], [-0.29, -4.94, 27.35], [-2.18, -4.52, 27.04], [-1.73, -10.67, 37.26], [-1.24, -8.76, 37.51], [-1.82, -2.57, 35.46], [-1.45, -10.74, 35.35], [-1.59, -10.71, 33.33], [-2.01, -2.52, 33.33], [-1.71, -2.59, 31.42], [-1.31, -10.78, 31.27], [-1.28, -10.79, 29.13], [-1.81, -2.58, 29.31], [-1.8, -2.57, 27.36], [-1.32, -10.78, 27.11], [-3.4, -8.26, 37.26], [-2.9, -6.35, 37.51], [-0.99, -8.83, 35.46], [-3.12, -8.34, 35.35], [-3.26, -8.3, 33.33], [-1.17, -8.78, 33.33], [-0.81, -8.87, 31.42], [-3.02, -8.37, 31.29], [-3.17, -8.36, 29.2], [-0.92, -8.84, 29.26], [-0.73, -8.89, 27.36], [-2.97, -8.39, 27.13], [-5.07, -5.85, 37.26], [-4.57, -3.95, 37.51], [-2.66, -6.42, 35.46], [-4.79, -5.93, 35.35], [-4.93, -5.89, 33.33], [-2.84, -6.37, 33.33], [-2.48, -6.47, 31.44], [-4.63, -5.97, 31.27], [-4.55, -6.0, 29.15], [-2.61, -6.46, 29.32], [-2.63, -6.47, 27.36], [-4.66, -5.98, 27.14], [-4.23, -12.11, 37.26], [-3.74, -10.21, 37.51], [-4.32, -4.01, 35.46], [-3.95, -12.19, 35.35], [-4.09, -12.15, 33.33], [-4.51, -3.96, 33.33], [-4.23, -4.05, 31.41], [-3.86, -12.22, 31.28], [-4.0, -12.19, 29.18], [-4.26, -4.04, 29.25], [-4.07, -4.09, 27.35], [-3.82, -12.23, 27.13], [-5.9, -9.71, 37.26], [-5.41, -7.8, 37.51], [-3.49, -10.27, 35.46], [-5.62, -9.78, 35.35], [-5.76, -9.74, 33.33], [-3.68, -10.22, 33.33], [-3.27, -10.35, 31.44], [-5.46, -9.82, 31.27], [-5.36, -9.84, 29.16], [-3.35, -10.32, 29.3], [-3.51, -10.28, 27.36], [-5.49, -9.8, 27.12], [-0.06, -2.96, 37.26], [-7.07, -5.39, 37.51], [-5.16, -7.86, 35.46], [0.22, -3.04, 35.35], [0.08, -3.0, 33.33], [-5.34, -7.82, 33.33], [-5.11, -7.89, 31.38], [0.31, -3.06, 31.28], [0.15, -3.04, 29.17], [-5.19, -7.87, 29.26], [-4.91, -7.93, 27.35], [0.28, -3.05, 27.16], [0.77, -9.22, 37.26], [1.27, -7.32, 37.51], [-6.83, -5.46, 35.46], [1.05, -9.3, 35.35], [0.91, -9.26, 33.33], [-7.01, -5.41, 33.33], [-6.6, -5.51, 31.43], [1.19, -9.33, 31.27], [1.23, -9.33, 29.16], [-6.72, -5.49, 29.27], [-6.95, -5.43, 27.35], [1.16, -9.31, 27.04]], "relaxed_positions_A": [[-3.74, -9.39, 7.29], [-2.49, -10.11, 7.29], [-2.51, -10.12, 10.61], [-3.76, -9.4, 10.61], [-3.75, -9.39, 13.98], [-2.5, -10.11, 13.98], [-2.5, -10.11, 17.22], [-3.75, -9.39, 17.22], [-3.75, -9.41, 20.51], [-2.5, -10.13, 20.51], [-2.48, -10.15, 23.84], [-3.74, -9.42, 23.86], [-4.99, -7.22, 7.29], [-3.74, -7.95, 7.29], [-3.76, -7.96, 10.61], [-5.01, -7.23, 10.61], [-5.0, -7.22, 13.98], [-3.75, -7.95, 13.98], [-3.75, -7.95, 17.22], [-5.0, -7.22, 17.22], [-5.01, -7.24, 20.51], [-3.75, -7.96, 20.52], [-3.73, -7.98, 23.86], [-4.99, -7.26, 23.86], [-6.24, -5.06, 7.29], [-4.99, -5.78, 7.29], [-5.01, -5.79, 10.61], [-6.27, -5.07, 10.61], [-6.26, -5.06, 13.98], [-5.0, -5.78, 13.98], [-5.0, -5.78, 17.22], [-6.26, -5.06, 17.22], [-6.26, -5.07, 20.51], [-5.0, -5.8, 20.51], [-4.99, -5.81, 23.85], [-6.24, -5.09, 23.83], [-2.49, -7.22, 7.29], [-1.23, -7.95, 7.29], [-1.26, -7.96, 10.61], [-2.51, -7.23, 10.61], [-2.5, -7.22, 13.98], [-1.25, -7.95, 13.98], [-1.25, -7.95, 17.22], [-2.5, -7.22, 17.22], [-2.5, -7.24, 20.51], [-1.25, -7.96, 20.51], [-1.23, -7.98, 23.8], [-2.48, -7.25, 23.83], [-3.74, -5.06, 7.29], [-2.49, -5.78, 7.29], [-2.51, -5.79, 10.61], [-3.76, -5.07, 10.61], [-3.75, -5.06, 13.98], [-2.5, -5.78, 13.98], [-2.5, -5.78, 17.22], [-3.75, -5.06, 17.22], [-3.75, -5.07, 20.51], [-2.5, -5.8, 20.51], [-2.48, -5.81, 23.81], [-3.74, -5.09, 23.83], [-4.99, -2.89, 7.29], [-3.74, -3.61, 7.29], [-3.76, -3.62, 10.61], [-5.01, -2.9, 10.61], [-5.0, -2.89, 13.98], [-3.75, -3.61, 13.98], [-3.75, -3.61, 17.22], [-5.0, -2.89, 17.22], [-5.01, -2.91, 20.51], [-3.76, -3.63, 20.51], [-3.74, -3.64, 23.82], [-4.99, -2.92, 23.82], [0.02, -7.22, 7.29], [1.27, -7.95, 7.29], [1.24, -7.96, 10.61], [-0.01, -7.23, 10.61], [0.0, -7.22, 13.98], [1.25, -7.95, 13.98], [1.25, -7.95, 17.22], [0.0, -7.22, 17.22], [-0.0, -7.24, 20.51], [1.25, -7.96, 20.5], [1.27, -7.98, 23.76], [0.02, -7.26, 23.75], [-1.23, -5.06, 7.29], [0.02, -5.78, 7.29], [-0.01, -5.79, 10.61], [-1.26, -5.07, 10.61], [-1.25, -5.06, 13.98], [0.0, -5.78, 13.98], [0.0, -5.78, 17.22], [-1.25, -5.06, 17.22], [-1.25, -5.07, 20.51], [0.0, -5.8, 20.51], [0.02, -5.81, 23.77], [-1.23, -5.09, 23.78], [-2.49, -2.89, 7.29], [-1.23, -3.61, 7.29], [-1.26, -3.62, 10.61], [-2.51, -2.9, 10.61], [-2.5, -2.89, 13.98], [-1.25, -3.61, 13.98], [-1.25, -3.61, 17.22], [-2.5, -2.89, 17.22], [-2.5, -2.91, 20.51], [-1.25, -3.63, 20.51], [-1.23, -3.64, 23.77], [-2.48, -2.92, 23.8], [-1.23, -9.39, 7.29], [-2.49, -1.44, 7.29], [-2.51, -1.45, 10.61], [-1.26, -9.4, 10.61], [-1.25, -9.39, 13.98], [0.0, -10.11, 13.98], [0.0, -10.11, 17.22], [-1.25, -9.39, 17.22], [-1.25, -9.41, 20.51], [-2.5, -1.46, 20.51], [-2.48, -1.48, 23.77], [-1.23, -9.42, 23.81], [1.27, -5.06, 7.29], [-4.99, -10.11, 7.29], [-5.01, -10.12, 10.61], [1.24, -5.07, 10.61], [1.25, -5.06, 13.98], [-5.0, -10.11, 13.98], [-5.0, -10.11, 17.22], [1.25, -5.06, 17.22], [1.25, -5.07, 20.51], [-5.0, -10.13, 20.51], [-4.99, -10.15, 23.82], [1.27, -5.09, 23.77], [0.02, -2.89, 7.29], [-6.24, -7.95, 7.29], [-6.27, -7.96, 10.61], [-0.01, -2.9, 10.61], [0.0, -2.89, 13.98], [-6.26, -7.95, 13.98], [-6.26, -7.95, 17.22], [0.0, -2.89, 17.22], [-0.0, -2.91, 20.5], [-6.26, -7.96, 20.51], [-6.24, -7.98, 23.8], [0.02, -2.92, 23.74], [-1.23, -0.72, 7.29], [0.02, -1.44, 7.29], [-0.01, -1.45, 10.61], [-1.26, -0.73, 10.61], [-1.25, -0.72, 13.98], [0.0, -1.44, 13.98], [0.0, -1.44, 17.22], [-1.25, -0.72, 17.22], [-1.25, -0.74, 20.5], [0.0, -1.46, 20.5], [0.02, -1.48, 23.76], [-1.23, -0.76, 23.72], [-4.99, -11.56, 7.29], [-6.24, -3.61, 7.29], [-6.27, -3.62, 10.61], [-5.01, -11.57, 10.61], [-5.0, -11.56, 13.98], [-3.75, -12.28, 13.98], [-3.75, -12.28, 17.22], [-5.0, -11.56, 17.22], [-5.01, -11.57, 20.51], [-6.26, -3.63, 20.51], [-6.24, -3.64, 23.84], [-4.99, -11.59, 23.81], [-0.92, -6.82, 37.13], [-0.43, -4.91, 37.38], [1.49, -7.38, 35.34], [-0.64, -6.89, 35.23], [-0.78, -6.85, 33.21], [1.3, -7.33, 33.21], [1.64, -7.41, 31.28], [-0.49, -6.92, 31.14], [-0.64, -6.83, 29.06], [1.55, -7.37, 29.13], [1.79, -7.39, 27.21], [-0.48, -6.92, 27.04], [-2.59, -4.41, 37.13], [-2.09, -2.5, 37.38], [-0.18, -4.97, 35.34], [-2.31, -4.48, 35.23], [-2.45, -4.45, 33.21], [-0.36, -4.93, 33.21], [0.08, -5.03, 31.3], [-2.14, -4.52, 31.12], [-2.0, -4.59, 29.0], [-0.0, -4.98, 29.16], [-0.35, -4.98, 27.23], [-2.27, -4.52, 26.92], [-1.75, -10.67, 37.13], [-1.26, -8.76, 37.38], [-1.84, -2.57, 35.34], [-1.47, -10.74, 35.23], [-1.62, -10.71, 33.21], [-2.03, -2.52, 33.21], [-1.69, -2.6, 31.3], [-1.28, -10.78, 31.13], [-1.24, -10.78, 28.99], [-1.81, -2.61, 29.15], [-1.87, -2.57, 27.19], [-1.34, -10.69, 26.93], [-3.42, -8.26, 37.13], [-2.93, -6.35, 37.38], [-1.01, -8.83, 35.34], [-3.14, -8.34, 35.23], [-3.28, -8.3, 33.21], [-1.2, -8.78, 33.21], [-0.78, -8.88, 31.29], [-3.01, -8.38, 31.14], [-3.21, -8.37, 29.04], [-0.92, -8.82, 29.12], [-0.67, -8.87, 27.22], [-3.05, -8.32, 26.97], [-5.09, -5.85, 37.13], [-4.6, -3.95, 37.38], [-2.68, -6.42, 35.34], [-4.81, -5.93, 35.23], [-4.95, -5.89, 33.21], [-2.87, -6.37, 33.21], [-2.5, -6.47, 31.29], [-4.62, -5.95, 31.12], [-4.62, -5.97, 28.99], [-2.64, -6.45, 29.14], [-2.93, -6.41, 27.2], [-4.83, -5.93, 26.91], [-4.26, -12.11, 37.13], [-3.76, -10.21, 37.38], [-4.35, -4.01, 35.34], [-3.98, -12.19, 35.23], [-4.12, -12.15, 33.21], [-4.53, -3.96, 33.21], [-4.14, -4.06, 31.29], [-3.84, -12.21, 31.14], [-3.94, -12.2, 29.0], [-4.28, -4.03, 29.1], [-4.28, -3.97, 27.19], [-3.76, -12.18, 26.91], [-5.92, -9.71, 37.13], [-5.43, -7.8, 37.38], [-3.51, -10.27, 35.34], [-5.64, -9.78, 35.23], [-5.79, -9.74, 33.21], [-3.7, -10.22, 33.21], [-3.23, -10.33, 31.32], [-5.45, -9.82, 31.14], [-5.34, -9.8, 29.05], [-3.34, -10.33, 29.15], [-3.52, -10.2, 27.21], [-5.51, -9.81, 26.96], [-0.09, -2.96, 37.13], [-7.1, -5.39, 37.38], [-5.18, -7.86, 35.34], [0.19, -3.04, 35.23], [0.05, -3.0, 33.21], [-5.37, -7.82, 33.21], [-5.08, -7.88, 31.25], [0.33, -3.06, 31.15], [0.14, -3.01, 29.03], [-5.2, -7.84, 29.14], [-5.09, -7.92, 27.21], [0.28, -3.1, 27.02], [0.75, -9.22, 37.13], [1.24, -7.32, 37.38], [-6.85, -5.46, 35.34], [1.03, -9.3, 35.23], [0.89, -9.26, 33.21], [-7.04, -5.41, 33.21], [-6.59, -5.5, 31.31], [1.21, -9.33, 31.13], [1.16, -9.32, 29.02], [-6.76, -5.47, 29.13], [-6.83, -5.44, 27.19], [1.23, -9.31, 26.89]], "largest_force_eV_per_A": 0.075}, "run_times": ["structure search with the learned potential PET-MAD and D3 (276 atoms): 1,118 s on 16 vCPUs (AMD EPYC).", "r²SCAN+rVV10 potentials and edges of a bulk crystal in our DFT code (4 atoms): 3 s on 16 vCPUs (AMD EPYC).", "HSE06 band edges of a bulk crystal in our DFT code (4 atoms): 4 s on 16 vCPUs (AMD EPYC).", "r²SCAN+rVV10 relaxation of a slab in our DFT code, 4 runs (108 to 276 atoms): 40 to 1,094 s each on 16 vCPUs (AMD EPYC, Intel Xeon).", "r²SCAN+rVV10 single point of a slab in our DFT code (276 atoms): 203 s on 60 vCPUs (Intel Xeon).", "r²SCAN+rVV10 single point of a slab in our DFT code, 2 runs (108 to 168 atoms): 86 to 106 s each on 16 vCPUs (AMD EPYC)."]}